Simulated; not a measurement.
{"reaction": "Ni(dmap)2 + AlH(CH3)2 → NiH(dmap) + Al(dmap)(CH3)2", "what": "Exchange of ligands in the gas: dmap on Ni changes places with H on the Al of AlH(CH3)2.", "abbreviations": {"dmap": "1-dimethylamino-2-propoxide, C5H12NO"}, "about": "One reaction of two uncharged molecules in the gas. The first is a precursor for atomic layer or chemical vapour deposition, a fragment of one or the product of its earlier exchanges, and the other a co-reactant, etchant, by-product or radical that it may meet. Such reactions run where doses overlap, and are only analogues of those on a surface. The reaction was listed by rule, so the same pair may react faster in another way, and its molecules may never have been made. Each is taken as a monomer, though some, such as BH3 and many of Al's, dimerise. Formulas show which atoms are joined, and no multiple bonds.", "method": {"program": "PySCF 2.15.1, in Gaussian basis sets with density fitting. Elements beyond Kr have scalar-relativistic core potentials, and lighter ones no relativity.", "search": "The learned potential OrbMol-v2 searched each molecule's shapes, conformers and spins. It sought the path from random guesses with the bonds half made, and by drawing the free molecules together, and followed each saddle down on both sides. Isomers of one complex are taken to interconvert freely.", "structures": "The lowest few forms of each molecule and the lowest path's saddles were relaxed in ωB97X-D3(BJ), in def2-TZVP with def2-SVP on C and H. So were that path's intermediates, and the reactants' complex and the deepest one where the potential binds them by over 34 kJ/mol, in one whole spin. That functional also gave the harmonic vibrations (by finite differences), the dipoles, the Mayer bond orders and the Hirshfeld charges, whose free atoms are spherical, spin-restricted Hartree–Fock ones.", "energies": "Single points on those structures in def2-TZVPD, with no counterpoise correction. ωB97M-V is the main method, and each molecule has the spin that is lowest in it. Open shells are unrestricted, and so is a singlet saddle, pair's complex or molecule with a partly filled d shell, where ωB97X-D3(BJ) finds that lower. Those states were tested for stability only in that functional, from which the others start. The d⁰ molecules of Cr, Ru and Os were tested too, unless a doubt says otherwise, but are taken as open shells only where all four functionals prefer that by 8 kJ/mol or more, since exact exchange favours it. Other singlet molecules are restricted and untested. r²SCAN has no exact exchange, and usually puts barriers too low. Spin–orbit coupling is left out, but for the levels of free O, OH and halogen atoms, which are from separate first-order PBE0 runs in our DFT code.", "thermal_terms": "Ideal gases at 1 bar, of rigid rotors with unscaled harmonic vibrations, each in one conformer. The entropy of modes under about 100 cm⁻¹ is damped by Grimme's formula. All the methods share these terms."}, "known_errors": ["Against measurements on small molecules, ωB97M-V missed three of our five marks. Its reaction enthalpies are off by 7 kJ/mol on average (8%) in 27 cases with no transition metal, which passed, and by 20 (24%) in 14 with one, which missed. Its 16 rates of abstraction are off threefold on average, which passed. Its 12 other rates are off twentyfold, and their changes between like cases by 106%, which missed. The worst are its only two of transition metals: Ti(NMe2)4 with NH3 is ten million times too slow, for no known reason, and Fe(CO)4 with H2, which changes spin, 20,000 times too fast. Its 20 activation energies are off by 7 kJ/mol (42%), which missed. In that order CCSD(T), which lacks that Ti case, is off by 6%, 16%, elevenfold, eightfold and 21%. Four more cases have no calculated rate. Nearly all the rates are of silanes and germanes, and none is of Mo, W, Ru, Rh or Ir, nor of an exchange between centres, a silylation, an addition to an oxo or a transfer of O.", "In 47 random cases with a rate, most of them small, a separate search from other random starts gave one over ten times higher in 1 (2%), by 300,000 times, and over ten times lower in 2.", "DFT refines only the potential's lowest saddle for a stage, unless that fails. "], "molecules": {"Ni(dmap)2": {"spin": "singlet", "other_spins_over_it_kJ_mol": {"triplet": {"ωB97M-V": 12.9, "PW6B95-D3(BJ)": 12.9, "PBE0-D3(BJ)": 5.3, "r²SCAN-D4": 21.1}}, "reacting_bonds": ["Ni–O 1.84 Å, order 0.71; summed over that group's 2 donor atoms, 1.19"], "charges_e": ["Ni +0.17"], "dipole_D": 0.41, "symmetry_number": 2}, "AlH(CH3)2": {"spin": "singlet", "reacting_bonds": ["Al–H 1.59 Å, order 0.94"], "charges_e": ["Al +0.55"], "dipole_D": 0.75, "symmetry_number": 2}, "NiH(dmap)": {"spin": "triplet", "other_spins_over_it_kJ_mol": {"singlet, as one determinant that mixes spins (⟨S²⟩ is 0.59 in ωB97M-V), so the pure spin's gap can be twice this": {"ωB97M-V": 30.2, "PW6B95-D3(BJ)": 27.3, "PBE0-D3(BJ)": 32.2, "r²SCAN-D4": 31.1}}, "reacting_bonds": ["Ni–H 1.56 Å, order 0.95"], "charges_e": ["Ni +0.26"], "dipole_D": 4.65, "symmetry_number": 1}, "Al(dmap)(CH3)2": {"spin": "singlet", "reacting_bonds": ["Al–O 1.76 Å, order 0.96; summed over that group's 2 donor atoms, 1.43"], "charges_e": ["Al +0.46"], "dipole_D": 5.09, "symmetry_number": 1}}, "reaction_enthalpy_at_298_K_kJ_mol": {"ωB97M-V": -62.2, "PW6B95-D3(BJ)": -60.9, "PBE0-D3(BJ)": -68.0, "r²SCAN-D4": -49.4, "range": "18.6 kJ/mol, 31% of their mean size", "signs": "agree"}, "of_which_zero_point_kJ_mol": -0.6, "reaction_entropy_at_298_K_J_mol_K": 34.4, "ωB97M-V_reaction_free_energy_at_1_bar_kJ_mol": {"100 °C": -75.8, "200 °C": -80.6, "300 °C": -85.6, "400 °C": -90.8}, "doubts": ["Some of these results are doubtful; see the notes after them."], "notes_on_the_results": {"doubts": ["A stage of the singlet path has no saddle in DFT, and its rate takes that stage to be no bottleneck.", "The rate is the singlet path's, which the products in their lowest spins can reach only by a change of spin. That crossing wasn't calculated, and can make it far slower, unless they can first form in that spin at little cost.", "Its highest saddle lies below the free reactants in electronic energy, where transition-state theory overstates the rate. No barrier was sought on the way into the complex before it.", "The triplet path has no rate, and may lie lower."]}, "run_times": ["search over shapes, conformers and spins, with the learned potential OrbMol-v2, 2 runs (28 to 39 atoms): 110 to 266 s each on 16 vCPUs (AMD EPYC).", "ωB97X-D3(BJ) relaxations and vibrations, and single points in four functionals, in PySCF (39 atoms): 8,293 s on 32 vCPUs (AMD EPYC).", "search over shapes, conformers and spins, with the learned potential OrbMol-v2, 2 runs (10 to 21 atoms): 15 to 112 s each on 4 vCPUs (AMD EPYC).", "ωB97X-D3(BJ) relaxations and vibrations, and single points in four functionals, in PySCF (10 atoms): 106 s on 4 vCPUs (AMD EPYC).", "ωB97X-D3(BJ) relaxations and vibrations, and single points in four functionals, in PySCF, 2 runs (21 to 28 atoms): 2,489 to 4,533 s each on 8 vCPUs (AMD EPYC, Intel Xeon).", "search for a reaction's path, with the learned potential OrbMol-v2, 2 runs (49 atoms): 2,574 to 6,659 s each on 16 vCPUs (AMD EPYC, Intel Xeon).", "ωB97X-D3(BJ) saddle search and vibrations, and single points in four functionals, in PySCF, 2 runs (49 atoms): 27,528 to 57,550 s each on 32 vCPUs (AMD EPYC).", "a repeat in ωB97X-V in PySCF, with no result as it passed its time limit: 60,004 s on 32 vCPUs (AMD EPYC).", "a repeat in ωB97X-V in PySCF, with no result as it passed its time limit: 60,004 s on 60 vCPUs (Intel Xeon).", "ωB97X-D3(BJ) relaxation of a complex, its vibrations, and single points in four functionals, in PySCF, 3 runs (49 atoms): 14,559 to 34,983 s each on 32 vCPUs (AMD EPYC).", "single points along a path in PySCF, with no result as it passed its time limit: 60,004 s on 32 vCPUs (AMD EPYC).", "single points along a path in PySCF, with no result as it passed its time limit: 60,004 s on 60 vCPUs (Intel Xeon).", "ωB97X-D3(BJ) single points along a path, in PySCF (49 atoms): 9,552 s on 32 vCPUs (AMD EPYC)."]}